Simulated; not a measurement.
{"property": "local vibrational modes of a defect", "host": "hexagonal La₂O₃", "formula": "La2O3", "defect": "N on a site of O paired with Zr on a site of La", "symbol": "N_O–Zr_La", "charge": "+3", "space_group_of_the_host": "P-3m1", "series": ["Local modes of N on a site of O paired with another defect, in hexagonal La₂O₃", "Local modes of N_O–Zr_La in hexagonal La₂O₃, by charge", "Local modes of N_O–Zr_La(+3) across hosts"], "method": "Every value is calculated by DFT, and not measured, in the plane-wave PAW program VASP 6.6.1, and is in the meta-GGA r²SCAN unless it's under another method's name. The cell has 70 sites, on the lattice of r²SCAN in our DFT code, with one mean-value k-point, a cutoff of 500 eV and the PAW files La_GW, N_GW_new, O_GW_new and Zr_sv_GW. Its charge has a uniform background, and its forces no correction for that. Each run began with a rough one in PBEsol, from neutral atoms, whose mismatch in charge can set off a BRMIX warning there. The form and spin that it starts from were the lowest at this charge in HSE06, in a search of many sites, shapes and spins in our DFT code, on an earlier build, in which this charge is stable for some Fermi levels. That leaves out states whose carrier spreads into the host's bands. Such a search misses a lower form in about 4% of cases. r²SCAN relaxed that start, and moved the light atom (N#1) by ±0.02 Å along three axes. The other force constants began as the perfect supercell's in r²SCAN, with guessed springs for new bonds. Those that a local mode needs were then calculated, by further moves along it, until at least 95% of it lay along calculated moves. That analysis is by our own code. To compare methods, the screened hybrid HSE06 and the GGAs PBEsol and RPBE were each set to relax the defect in that cell, and to move it there along the highest of those modes, up to three (only the highest of a degenerate set), allowing for a small change in their shape. All keep that one lattice. Each method's own would change its values. There is no dispersion term, spin–orbit coupling, temperature or zero-point expansion of the lattice.", "lab_check": "For modes of heavier atoms, r²SCAN passed a check against 45 measured lines in semiconductors, with none in an oxide. It found no mode for one. Its harmonic values of the rest were 2.0% off on average and 9% at worst, and its changes between defects in one host were 8% off, with the right sign in 269 of the 270 that were over 3%. HSE06 was about 2% off, and PBEsol and RPBE 3 to 4% too low. Over both H and heavier atoms, 45 isotope shifts were 4.6% off. Most of the measured lines were read in abstracts, reviews and tables, and no mode in a gap of the host's bands was among them.", "known_error": "In 95 defects in oxides, nitrides and other crystals with wide gaps, a cell of about twice this size changed local modes by 0.5% on average and 2.6% at most, but for one that relaxed otherwise. A 2×2×2 k-mesh changed those of about 120 defects by 0.2% on average and 3% at most. Harder PAW files at 950 eV changed 115 defects' modes by 0.5% on average and 7% at most. Moving every atom changed three defects' by at most 0.2%. A mode near a band's edge can count as local in one cell and not in another, and one can be missed if it's weakly localised, above all in a gap, or if it lies mostly on a displaced neighbour. Under 1,000 cm⁻¹ HSE06's values, which come from its forces, are now and then rough. ", "definitions": "A local mode here lies outside the perfect crystal's phonon bands (over 1% above their top, or in a gap and 2.5% clear of them), and has at least 30% of its kinetic energy on the light atoms and their neighbours. The defect's other atoms may have modes of their own, which are given apart, and only where they were calculated and lie over 2% above the bands. The point group is that of the atoms within about 3 Å of the defect, to 0.05 Å. Modes that it makes degenerate are given as one, at their mean, since the cell's shape and its k-points can split them, and can lower the point group too. Wavenumbers are harmonic unless they're called anharmonic, and are for each element's commonest isotope. Whether a mode shows in infrared absorption or Raman scattering isn't calculated. A light atom's force constants and own wavenumbers are with every other atom held, along its three principal axes, and aren't lines of a spectrum. Its quartiles are those of the wavenumbers among which its kinetic energy along that axis is shared once all atoms move. Inside the host's bands these are rough, since they rest mostly on the perfect crystal's force constants, and are no sharp lines. A small v is a vacancy.", "structure_in_r²SCAN": {"shape": "One Zr lies 0.39 Å from a 7-fold site of La, with 5 O at 2.09 to 2.18 Å and 1 N at 2.24 Å. One N lies between the sites, with 1 O at 1.37 Å, 1 Zr at 2.24 Å and 3 La at 2.57 to 3.26 Å. A 4-fold site of O is empty, 2.68 Å from the Zr and 2.02 Å from the N. Those two atoms are 2.24 Å apart.", "point_group": "C1", "atoms_Å": {"N#1": "0.000 0.000 0.000", "O#2": "-1.127 0.046 0.769", "Zr#3": "1.284 1.646 -0.810", "La#4": "-1.028 -2.243 -0.702", "La#5": "1.087 -0.981 2.259", "La#6": "-2.864 1.332 -0.809", "O#7": "2.678 0.380 0.284"}, "largest_force_left_eV/Å": 0.008}, "electrons_in_r²SCAN": {"net_spin_μB": 1, "moments_in_the_atoms'_spheres_μB": {"N#1": 0.49, "O#2": 0.18}, "least_gap_within_one_spin_at_the_k_point_eV": 1.28, "energies_of_other_net_spins_above_it_unrelaxed_eV": {"3 μB": 3.28}}, "top_of_the_host's_phonon_bands_in_r²SCAN": "552 cm⁻¹, from the force constants of a perfect cell of 120 sites. Those lack the long-range field of the longest longitudinal optical waves, which may lie higher, or in a gap. Without that field a gap among the optical bands can also close, and a mode in it then isn't listed.", "local_modes": [{"r²SCAN_wavenumber_cm⁻¹": 1076, "degeneracy": 1, "lies": "95% above the host's phonon bands", "motion": "It mainly stretches O#2–N#1.", "shares_of_its_kinetic_energy": {"N#1": 0.54, "O#2": 0.46}, "moves_for_a_longest_of_1": {"N#1": "0.84 0.08 -0.54", "O#2": "-0.72 0.00 0.47"}, "changes_of_bonds_with_those_moves": {"N#1–O#2": 1.85, "N#1–Zr#3": -0.76, "N#1–La#4": 0.26, "N#1–La#5": 0.15, "N#1–La#6": 0.57}, "direction_of_N#1's_move": "57° from the c axis", "isotopes_in_r²SCAN": [{"change": "¹⁵N in place of ¹⁴N at N#1", "wavenumber_cm⁻¹": 1056, "shift_cm⁻¹": -19.5}, {"change": "¹⁸O in place of ¹⁶O at O#2", "wavenumber_cm⁻¹": 1048, "shift_cm⁻¹": -27.5}], "by_method_cm⁻¹": {"r²SCAN": 1076, "HSE06": 1141, "PBEsol": 1090, "RPBE": 1024}, "methods'_range_as_%_of_their_mean": 10.8}], "modes_above_the_bands_on_the_defect's_other_atoms": [{"r²SCAN_wavenumber_cm⁻¹": 598, "atom_with_the_largest_share": "O (32%), 4.2 Å from the nearest light atom, with Zr at 2.09 Å, La at 2.36 Å, La at 2.39 Å, La at 2.43 Å, O at 2.73 Å, O at 2.79 Å, O at 2.80 Å, O at 2.81 Å and O at 2.87 Å"}], "light_atoms_in_r²SCAN": [{"atom": "N#1", "neighbours_Å": {"O#2": 1.366, "Zr#3": 2.239, "La#4": 2.565, "La#5": 2.692, "La#6": 3.261}, "principal_axes": [{"axis": "-0.84 -0.17 0.52", "force_constant_eV/Å²": 34.4, "own_wavenumber_cm⁻¹": 817, "quartiles_cm⁻¹": [250, 1080, 1080]}, {"axis": "-0.13 0.99 0.10", "force_constant_eV/Å²": 6.89, "own_wavenumber_cm⁻¹": 366, "quartiles_cm⁻¹": [200, 390, 420]}, {"axis": "-0.53 0.02 -0.85", "force_constant_eV/Å²": 4.12, "own_wavenumber_cm⁻¹": 283, "quartiles_cm⁻¹": [220, 280, 300]}]}], "bonds_by_method_Å": {"N#1–O#2": {"r²SCAN": 1.366, "HSE06": 1.353, "PBEsol": 1.356, "RPBE": 1.38}}, "host_crystal": {"primitive_cell_Å": ["3.9352 0.0000 0.0000", "-1.9676 3.4080 0.0000", "0.0000 0.0000 6.1270"], "supercell_matrices": {"70 sites": [[2, -1, 0], [-1, -3, -1], [1, 3, -1]]}}, "run_times": ["r²SCAN relaxation, force constants and local modes, in VASP, in the small cell (70 atoms): 11,529 s on 16 vCPUs (Intel Xeon).", "HSE06 relaxation and displacements, in VASP, in the small cell (70 atoms): 16,495 s on 32 vCPUs (AMD EPYC).", "PBEsol relaxation and displacements, in VASP, in the small cell (70 atoms): 4,431 s on 16 vCPUs (AMD EPYC).", "RPBE relaxation and displacements, in VASP, in the small cell (70 atoms): 3,492 s on 16 vCPUs (AMD EPYC).", "r²SCAN single point at another spin, in VASP, in the small cell (70 atoms): 493 s on 16 vCPUs (Intel Xeon)."]}